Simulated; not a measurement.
{"subject": "a clean grain boundary", "material": "MoSi2 (C11b)", "boundary": "(101)[010] symmetric tilt boundary", "method": "Plane-wave PAW DFT in our DFT code, at 0 K, without vibrations or spin–orbit coupling. The cell is a periodic bicrystal of 30 atoms, with two equivalent boundaries about 15 Å apart. r²SCAN relaxed its atoms (to 0.01 eV/Å, from a shaken start in place of the program's test for saddles) and its third vector, with the other two held at r²SCAN's bulk lattice. The boundary's energy is the bicrystal's excess over the perfect crystal, on the same k-points in the plane. The work of separation is the energy to part one boundary into two faces in 4 times its repeat, so it has no plastic work and no larger reconstruction. The faces are as the cut leaves them, and may keep part of the boundary. They may also be rough, or rebuild within that repeat as they relax. r²SCAN relaxed the faces on a coarser mesh, and their energy is on one as fine as the bicrystal's. Wherever its k-points in the plane aren't the bicrystal's, the work counts from a further single point of the bicrystal on them. The values in PBEsol and RPBE are single points on r²SCAN's structures, scaled evenly to each method's own bulk volume. The bicrystal's mesh has 230 k-points, a Gaussian smearing of 0.15 eV is extrapolated to none, and the smooth cutoff's middle is 450 eV in r²SCAN, 450 eV in PBEsol and 450 eV in RPBE. The search for lower electronic states was on for these energies.", "search": "Potentials only proposed the structures. 1,047 trials, many with annealing, varied the grains' slide and the boundary's number of atoms, in repeats of up to 4 coincidence cells, at the crystal's own composition. Most ran on the learned potential NEP89, and the learned potential PET-MAD ranked the best. The first two searches, which were independent, ended on the same energy. No other form came close on the potential, and r²SCAN relaxed this one. The cut is the weakest that the potential found in 391 trials, in the boundary's own repeat and a larger one. It tried flat and wavy cuts, and others from annealing which side each atom goes to, on a fitted count of broken bonds.", "lab_check": "Our energies of conducting compounds' boundaries have no lab check, as we found no usable measurement.", "our_tests": "These are of samples from all our crystals. Of 62 boundaries searched again, about three times as long and from other seeds, 4 fell by 3 to 5% in energy and no other by over 1%. In 30, grains 1.7 times as thick changed the energy by 1.3% on average (at most 6.5%), and the excess volume by 0.03 Å (10% of its mean). Relaxing 13 again, with no symmetry and the program's own tolerances and test for saddles, left 12 within 0.5%, while one grain of the other transformed. On six, VASP's r²SCAN was within 3% of our DFT code's in the work of separation, and in the energy within 4%, or 0.003 J/m² for a twin of 0.02.", "doubts": ["Its work of separation is an upper bound, as a larger repeat or a further search may find a weaker cut."], "geometry": {"relation": "The upper grain is the lower one turned by 180° about the boundary's normal.", "disorientation_deg": 44, "lower_grain's_directions": {"x": "[010]", "y": "[-101]"}, "r²SCAN_lattice_constants_A": [3.202, 3.202, 7.818], "in_series": ["symmetric tilt about [010], at 136° (the tilt angle, which is 0° on (001))", "twins by 180° about the boundary's normal"]}, "boundary_energy_J_m2": {"r²SCAN": 0.573, "PBEsol": 0.686, "RPBE": 0.603}, "work_of_separation_J_m2": {"r²SCAN": 4.06, "PBEsol": 4.3, "RPBE": 3.42}, "agreement": "The methods agree on the sign of the boundary's energy, and span 20% of r²SCAN's value. The methods agree on the sign of the work of separation, and span 22% of r²SCAN's value.", "r²SCAN_plain_faces": {"about": "r²SCAN relaxed the perfect crystal's slab, 14 Å thick or more and in its smallest repeat, at the flat cut on this plane that the potential found weakest. Where the grains' planes differ, it's the mean of their two slabs. The work to those faces is the work of that cleaving less the boundary's energy.", "work_of_cleaving_the_perfect_crystal_J_m2": 4.67, "work_of_separation_to_those_faces_J_m2": 4.09}, "r²SCAN_form": {"about": "A bond joins unlike atoms within 3.28 Å, so any between like atoms go uncounted. An atom is disturbed if its nearest shells, of twelve or more atoms, lie, as a root mean square, over a tenth of the shortest bond from their places in either grain. A hole's radius is the distance from its middle to the nearest nucleus. Counts are for one boundary.", "excess_volume_A3_per_A2": 0.08, "repeat_in_coincidence_cells": 1, "repeat's_area_A2": 13.5, "the_boundary's_plane_is": "a mirror", "disturbed_atoms_per_nm2": 37.0, "net_bonds_missing_per_nm2": 0.0, "bonds_cut_in_separation_per_nm2": 29.6, "shortest_distances_A": {"bicrystal": {"Mo–Mo": 3.2, "Mo–Si": 2.54, "Si–Si": 2.26}, "bulk": {"Mo–Mo": 3.2, "Mo–Si": 2.6, "Si–Si": 2.58}}, "roomiest_hole's_radius_A": {"bicrystal": 2.15, "bulk": 1.73}}, "r²SCAN_sites": {"about": "The 3 most disturbed of the boundary's unlike sites, and then the bulk's.", "columns": ["element", "height_over_the_boundary_A", "in_each_repeat", "bonds", "shortest_bond_A", "mean_bond_A", "voronoi_volume_A3", "bader_charge_e"], "rows": [["Mo", 0.0, 1, 10, 2.59, 2.64, 14.2, 0.31], ["Si", 1.13, 2, 5, 2.54, 2.62, 13.4, -0.1], ["Si", 1.95, 2, 5, 2.59, 2.62, 13.4, -0.13], ["Mo", "bulk", null, 10, 2.6, 2.61, 13.3, 0.16], ["Si", "bulk", null, 5, 2.6, 2.61, 13.4, -0.08]]}, "r²SCAN_structure": {"about": "The relaxed bicrystal, in Cartesian Å. One boundary lies at z = 14.89, and the other at about 0.", "cell": [[3.202, 0.0, 0.0], [-1.601, 4.224, 0.0], [0.0, 0.0, 29.779]], "atoms": ["Mo 0.00 3.03 0.00", "Si 1.60 1.20 1.13", "Si 1.60 3.62 1.95", "Mo 0.00 1.82 3.00", "Si 1.60 0.02 3.99", "Si 1.60 2.41 4.97", "Mo 0.00 0.61 5.96", "Si 0.00 3.03 6.96", "Si 1.60 1.19 7.93", "Mo 1.60 3.62 8.93", "Si 0.00 1.82 9.92", "Si 0.00 4.21 10.90", "Mo 1.60 2.40 11.89", "Si 0.00 0.60 12.94", "Si 0.00 3.03 13.76", "Mo 1.60 1.20 14.89", "Si 0.00 3.03 16.02", "Si 0.00 0.60 16.84", "Mo 1.60 2.40 17.89", "Si 0.00 4.21 18.88", "Si 0.00 1.82 19.86", "Mo 1.60 3.62 20.85", "Si 1.60 1.19 21.85", "Si 0.00 3.03 22.82", "Mo 0.00 0.61 23.82", "Si 1.60 2.41 24.80", "Si 1.60 0.02 25.79", "Mo 0.00 1.82 26.78", "Si 1.60 3.62 27.83", "Si 1.60 1.20 28.65"]}, "run_times": ["search for the boundary's low forms, on the learned potential NEP89 (in LAMMPS) and the learned potential PET-MAD, 2 runs: 271 to 277 s each on 16 vCPUs (AMD EPYC).", "r²SCAN relaxation of the bulk, in our DFT code (3 atoms): 138 s on 16 vCPUs (AMD EPYC).", "r²SCAN relaxation of one form of the boundary, with single points of it and of the perfect crystal, in our DFT code (30 atoms): 79 s on 8 vCPUs (AMD EPYC).", "r²SCAN single points of the bicrystal and the perfect crystal, in our DFT code (30 atoms): 92 s on 16 vCPUs (AMD EPYC).", "search for the weakest cut, on the learned potential PET-MAD, 2 runs (30 to 120 atoms): 32 to 107 s each on 16 vCPUs (AMD EPYC, Intel Xeon).", "r²SCAN relaxation and single point of the cleaved cell, in our DFT code, 2 runs (30 atoms): 243 to 277 s each on 16 vCPUs (AMD EPYC).", "search for the weakest cut, by annealing on broken bonds and then on the learned potential PET-MAD, 2 runs (30 to 120 atoms): 51 to 194 s each on 16 vCPUs (AMD EPYC, Intel Xeon).", "r²SCAN relaxation and single point of the cleaved cell, in our DFT code (120 atoms): 48 s on one H100.", "r²SCAN single point of the bicrystal, on the k-points of its wider cleaved cell, in our DFT code (30 atoms): 18 s on one H100.", "PBEsol relaxation of the bulk, in our DFT code (3 atoms): 99 s on 16 vCPUs (AMD EPYC).", "PBEsol single points of the bicrystal and the perfect crystal, in our DFT code (30 atoms): 70 s on 8 vCPUs (AMD EPYC).", "PBEsol single point of the cleaved cell, in our DFT code (120 atoms): 24 s on one H100.", "PBEsol single point of the bicrystal, on the k-points of its wider cleaved cell, in our DFT code (30 atoms): 13 s on one H100.", "RPBE relaxation of the bulk, in our DFT code (3 atoms): 151 s on 16 vCPUs (AMD EPYC).", "RPBE single points of the bicrystal and the perfect crystal, in our DFT code (30 atoms): 75 s on 8 vCPUs (AMD EPYC).", "RPBE single point of the cleaved cell, in our DFT code (120 atoms): 25 s on one H100.", "RPBE single point of the bicrystal, on the k-points of its wider cleaved cell, in our DFT code (30 atoms): 10 s on one H100.", "search for the perfect crystal's weakest flat cut, on the learned potential PET-MAD (15 atoms): 19 s on 8 vCPUs (AMD EPYC).", "r²SCAN relaxation and single point of the cleaved cell, in our DFT code (15 atoms): 83 s on 8 vCPUs (AMD EPYC 9755)."]}